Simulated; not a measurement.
{"film": "amorphous InGaZnO₄", "defect": "an added O₂ molecule", "series": "O₂ molecules in amorphous InGaZnO₄, from site to site", "method": "Plane-wave PAW DFT in our DFT code, at the one k-point (¼, ¼, ¼) and at the film's own fixed lattice. r²SCAN found the structures, with the middle of a smooth cutoff at 330 eV in the searches and then at 540 eV. HSE06, DD-PBE0 and HISS are single points at those structures, at 510 eV. DD-PBE0 has 1/ε∞ = 0.276 of exact exchange, by the film's calculated ε∞, and HISS is a double range-separated hybrid. An even number of electrons was relaxed without spin, and then tested for a lower magnetic state in r²SCAN, but not in the hybrids. \"HSE06, relaxed\" is no single point, but has each structure converged again in HSE06. At each charge DFT relaxed starting structures about the site. Where a first round of those gave a form of the wanted sort, with an even number of electrons, a learned potential proposed more. The lowest form of that sort was taken, which needn't be the lowest in the cell. Where hops were searched, it then settled, step by step, into any lower minimum that it reaches with its charge kept, either over less than 0.2 eV or, if that minimum is no hop away, by a way no higher than its lowest hop. The film wasn't annealed about it. The two added O stay bonded: as a molecule at 0, a superoxide at −1 and a peroxide at −2. Unlike other even forms, the molecule was relaxed with spin, as a triplet, and has to keep at least 1.4 of its spin of 2 on its own atoms. Two separate added O may lie lower, and so may the charge −4, as two oxide ions. The first starts lay within about 3.5 Å of the chosen O, and were followed wherever they relaxed to. No dispersion correction was added, which would lower a molecule's energy in the film. Its turning and rattling are treated as harmonic vibrations, which is crude in a wide void. A hop moves the defect by over 1.5 Å, or changes which anions are bonded to each other. It keeps its charge all the way, and in r²SCAN has a barrier back of at least 0.15 eV. Ways on which the charge leaves for a band weren't aimed at, and don't count. A hop may only cross the void that it's in, and leaving that can take several times as much, so the lowest doesn't show how mobile it is. It starts beside its cell's widest void, so the barriers to leaving that are probably higher than those between narrower places. Only the triplet's moves to other voids were aimed at, and at most sites only to those in which the molecule has at least 1.6 of its spin. That shuts out narrow voids, and any where it shares its spin with the film's O. A way counts if it keeps 1.4 at every minimum, though it may have less at a saddle. Splitting, or bonding to the film's O as a singlet, may be easier. A hop's barrier is r²SCAN's highest saddle over the start, with no zero-point energy or correction for images. Where it has several, those within 0.1 eV of that one were tested too, and some lower ones, as where its prefactor is large. Its rate adds the waiting time over any of them that lengthens the wait by a quarter or more in some method. An untested one may still be the slowest. A rate is along that one way, and counts no time in any minimum but the start. A hop's end may fall further. A single hop may be undone, so these aren't the activation energies of diffusion. Climbing-image nudged elastic bands (NEBs) ran towards the likeliest neighbouring minima. A saddle was sought at each hump, and any that converged was relaxed down both sides, until saddles, or NEBs with no hump, joined the two ends, or a few rounds had run. The lowest hops found are given, with each sort of end in turn. Rates are from harmonic transition-state theory with quantum modes and no thermal expansion, times Skodje and Truhlar's tunnelling factor for a parabolic barrier. A prefactor is one saddle's rate divided by exp(−barrier/kT), so it includes the zero-point energy, which the barrier leaves out. Every method's rate has r²SCAN's prefactor, in which any other mode within 15 cm⁻¹ of zero counts as 15. The modes are the whole cell's, at the lower cutoff. Structures and charges are r²SCAN's. A way that was still unjoined after a few rounds of NEBs was dropped, unless those put it under every joined hop, in which case more were run. In, Ga and Zn count as bonded to O, F or N within 2.65, 2.35 and 2.5 Å, and to Cl within 0.35 more. Two anions are bonded within 2.1 Å, or 2.3 with Cl. A metal's count of O leaves out an added O₂. Its bond to O is broken or made if it passes that length by 0.15 Å on both sides.", "film's_making": "The film is modelled by 8 cubic, periodic and stoichiometric cells of 168 atoms, with no surface and no hydrogen of their own. A learned potential cooled each from a melt, at 10 K/ps from 1,900 to 700 K, at no pressure. r²SCAN relaxed the cells to zero pressure, though a cube keeps a shear stress of about 1 GPa, and aged them: it put a vacancy (neutral, and +2) or a proton at each O, or a hydride beside each metal atom, relaxed, undid that and relaxed again, and kept any form that was over 0.04 eV lower with no O–O or metal–metal bond. A wider search can still find lower ones. A sputtered or ALD film isn't made so, and its structure may differ.", "known_errors": "At 14 sites of seven such defects in two compositions, r²SCAN's search was repeated with about twice the starts and paths. Two, of F and Cl in an O's place, found lower starts and hadn't ended. Of the others' 14 lowest barriers, eight stayed within 0.05 eV, and six fell, by 3 to 23%, so a lower hop is often missed. Converged again in cells four times as large, in r²SCAN at the lower cutoff, 13 barriers moved by 0.06 eV (root mean square; 4% of their mean), and one of them by about 20%. Another, which moves 26 atoms, didn't converge there. At the same structures, 94 r²SCAN barriers, none of them O₂'s, differed in VASP by 0.05 eV (root mean square; 4% of their mean), and the oxide ion's by 9%. Against the RPA at the same structures, 131 barriers of F, Cl, N₂ and the oxide ion differed by 8% in r²SCAN, 4% in HSE06, 5% in DD-PBE0 and 14% in HISS (root mean squares, over their mean of 1.3 eV). These defects' prefactors weren't tested, and nor was the harmonic approximation.", "lab_check": "We know of no measured barrier or rate that is surely this defect's, so these values are unchecked.", "cell": {"atoms": "In24 Ga24 Zn24 O96", "side_Å": 12.75, "film's_density_g/cm³": 5.84}, "site": "cell 6, site 111, an O that was chosen beside its cell's widest void", "charges": [{"charge": "0", "start": {"it_is": "a triplet O₂ molecule", "bonds": ["O–O at 1.215 Å"], "its_anions": [{"atom": "O", "its_metals_(and_how_many_O_each_has)": "none", "Bader_charge_e": -0.09, "spin": 0.87}, {"atom": "O", "its_metals_(and_how_many_O_each_has)": "Zn at 2.25 Å (4 O)", "Bader_charge_e": -0.08, "spin": 0.88}]}, "other_charges'_lowest_forms,_with_electrons_at_the_conduction_edge": {"−1": {"away_Å": 0.6, "over_this_start,_with_that_move_but_no_barrier_eV": {"r²SCAN": -0.54, "HSE06": -0.82, "DD-PBE0": -1.23, "HISS": -1.33, "HSE06, relaxed": -0.85}}, "−2": {"away_Å": 0.6, "over_this_start,_with_that_move_but_no_barrier_eV": {"r²SCAN": -0.7, "HSE06": -1.24, "DD-PBE0": -2.07, "HISS": -2.24, "HSE06, relaxed": -1.3}}}, "search": "12 relaxations at neighbouring places, 11 NEBs and 10 saddles, some of which may be the same", "hops": "None with a converged saddle, and its charge and spin kept all the way, was found within about 3.5 eV, which doesn't show that there is none.", "notes": ["In r²SCAN, HSE06, DD-PBE0, HISS and relaxed HSE06, another charge's lowest form lies under this one, so it may sooner change its charge in a film that has free electrons. Doing so in place may take more."]}], "note_on_the_runs": "A run of rough relaxations has up to four, with the time of all and the steps of the longest.", "run_times": ["rough r²SCAN relaxations of a search, in our DFT code, 3 runs (170 atoms): 2,065 to 2,763 s each on 8 vCPUs (Intel Xeon).", "rough r²SCAN bands, with their saddles and descents, in our DFT code, 11 runs (170 atoms): 399 to 15,852 s each on 8 vCPUs (AMD EPYC, Intel Xeon)."]}